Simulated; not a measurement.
{"property": "energy of slip along a plane", "host": "RuAl", "host_structure": "B2", "slip": "slip by 1/2[1 -1 1] on (1 1 0)", "condition": "+2% of biaxial strain", "series": ["The slip by 1/2[1 -1 1] on (1 1 0) in B2 RuAl, by biaxial strain"], "definition": "It's the generalised stacking-fault energy: the excess over the perfect crystal, for each unit of area, as the crystal above a plane slips on that below. Its highest value is the unstable fault energy, and isn't a dislocation's Peierls barrier. On the straight path the atoms and the cell relax only along the normal. On the free path they also relax sideways, at right angles to the vector. No atom relaxes along the vector, and the plane keeps its smallest cell, so a lower route may exist. The strain lies in the fault's plane, and the crystal is free along the normal.", "method": "r²SCAN, with plane waves and PAW, in a leaning periodic cell of 22 atoms with no vacuum, and one slip plane in its 23 Å. The learned potential PET-MAD mapped 99 shifts, up to 0.9 Å to either side of the straight path, in the unstrained neutral crystal. Its lowest route gave the free path's starts. The plane waves faded out smoothly about a cutoff of 450 eV, with Gaussian smearing of 0.2 eV, and energies are taken to zero width. It was relaxed on 11×8×1 k-points, and its energy is on 18×13×2. The DFT code's search for lower electronic states ran on each final structure, and included magnetic ones. PBEsol, RPBE and LDA repeated the highest points and the end as single points on r²SCAN's structures, at 360, 360 and 360 eV. The structures were scaled by 0.998 for PBEsol, 1.013 for RPBE and 0.990 for LDA, which brings the pure host to that functional's own volume. There is no spin–orbit coupling, and no vibration or temperature. Neighbours are listed out to 3.15 Å, or to 1.22 times the nearest one's distance if that is more.", "known_errors": "The energy of slip hasn't been checked against measurements. Cells half as long again moved six curves' tops by 0.3% on average. A search on a wider grid, with about four times the points, found no lower unbroken path for any of 20 curves drawn at random. The effect of strain or of carriers hasn't been checked against measurements.", "doubts": ["Some of these results are doubtful; see the notes after them."], "geometry_r2SCAN": {"vector_in_the_printed_cells_ang": [-1.521, -2.152, 0.0], "its_length_ang": 2.635, "gap_between_the_atomic_planes_ang": 2.08}, "straight_path": {"highest_energy_mJ_per_m2": {"r2SCAN": 1087, "PBEsol": 1069, "RPBE": 964, "LDA": 1109}, "agreement": "The methods agree on the sign. They span 145, or 14% of their mean size.", "its_share_of_the_vector": 0.53, "steepest_slope_r2SCAN_GPa": 12.98, "curve_r2SCAN": {"share_of_the_vector": [0.1, 0.2, 0.3, 0.4, 0.5, 0.53, 0.6, 0.7, 0.8, 0.9, 1.0], "energy_mJ_per_m2": [129, 441, 747, 974, 1080, 1087, 1063, 959, 852, 774, 740], "restoring_stress_GPa": [9.38, 12.97, 10.6, 6.62, 1.78, 0.43, -2.58, -4.34, -3.71, -2.25, 0.0], "expansion_along_the_normal_ang": [0.02, 0.06, 0.11, 0.15, 0.18, 0.19, 0.2, 0.2, 0.2, 0.19, 0.19], "largest_moment_muB": [0.0, 0.0, 0.31, 0.23, 0.0, 0.0, 0.0, 0.0, 0.0, 0.0, 0.0], "shortest_distance_across_the_plane_ang": ["Ru–Al 2.52", "Al–Ru 2.52", "Ru–Al 2.54", "Ru–Ru 2.55", "Ru–Ru 2.49", "Ru–Ru 2.48", "Ru–Ru 2.46", "Ru–Ru 2.45", "Ru–Ru 2.47", "Ru–Ru 2.53", "Ru–Ru 2.61"]}, "at_the_highest_point_r2SCAN": {"on_the_coarser_mesh_mJ_per_m2": 1072, "nearest_inequivalent_atoms": [{"element": "Al", "height_ang": -3.14, "neighbours_ang": "2 Ru at 2.573, 4 Ru at 2.635, 2 Ru at 2.642, 2 Al at 2.937, 2 Al at 2.993, 2 Al at 3.043", "bader_charge_e": 2.06}, {"element": "Ru", "height_ang": -3.13, "neighbours_ang": "2 Al at 2.509, 2 Al at 2.581, 4 Al at 2.635, 2 Ru at 2.992, 4 Ru at 3.044", "bader_charge_e": -2.24}, {"element": "Al", "height_ang": -1.14, "neighbours_ang": "2 Ru at 2.509, 4 Ru at 2.640, 1 Ru at 2.645, 1 Al at 2.760, 2 Al at 2.937, 2 Al at 3.043", "bader_charge_e": 1.96}, {"element": "Ru", "height_ang": -0.98, "neighbours_ang": "1 Ru at 2.480, 6 Al at 2.641, 1 Al at 2.645, 4 Ru at 3.044", "bader_charge_e": -1.76}, {"element": "Ru", "height_ang": 1.14, "neighbours_ang": "1 Ru at 2.480, 6 Al at 2.641, 1 Al at 2.645, 4 Ru at 3.044", "bader_charge_e": -1.76}, {"element": "Al", "height_ang": 1.3, "neighbours_ang": "2 Ru at 2.509, 4 Ru at 2.640, 1 Ru at 2.645, 1 Al at 2.760, 2 Al at 2.937, 2 Al at 3.043", "bader_charge_e": 1.96}], "cell_ang": [[3.043, 0.0, 0.0], [0.0, 4.303, 0.0], [-0.806, 1.011, 23.068]], "atoms_ang": ["Ru 0.000 2.152 1.030", "Al 1.521 4.303 1.027", "Ru 0.000 4.303 3.104", "Al 1.521 2.152 3.112", "Ru 0.000 2.152 5.191", "Al 1.521 4.303 5.185", "Ru 0.000 4.303 7.269", "Al 1.521 2.152 7.265", "Ru 0.000 2.152 9.425", "Al 1.521 4.303 9.264", "Ru 2.236 3.163 11.541", "Al 0.715 1.011 11.702", "Ru 2.236 1.011 13.698", "Al 0.715 3.163 13.702", "Ru 2.236 3.163 15.776", "Al 0.715 1.011 15.782", "Ru 2.236 1.011 17.863", "Al 0.715 3.163 17.855", "Ru 2.236 3.163 19.937", "Al 0.715 1.011 19.940", "Ru 2.236 1.011 22.017", "Al 0.715 3.163 22.017"]}}, "free_path": {"highest_energy_mJ_per_m2": {"r2SCAN": 994, "PBEsol": 982, "RPBE": 878, "LDA": 1009}, "agreement": "The methods agree on the sign. They span 131, or 14% of their mean size.", "its_share_of_the_vector": 0.48, "curve_r2SCAN": {"share_of_the_vector": [0.1, 0.2, 0.3, 0.4, 0.48, 0.5, 0.6, 0.7, 0.8, 0.9, 1.0], "energy_mJ_per_m2": [109, 401, 717, 947, 994, 990, 901, 757, 664, 697, 745], "restoring_stress_GPa": [8.28, 12.93, 11.11, 5.09, 0.05, -1.09, -4.95, -5.32, -1.15, 2.89, 0.29], "expansion_along_the_normal_ang": [0.01, 0.05, 0.11, 0.15, 0.17, 0.18, 0.18, 0.17, 0.16, 0.18, 0.19], "move_to_the_side_ang": [0.04, 0.04, 0.0, -0.13, -0.22, -0.24, -0.29, -0.33, -0.36, -0.25, -0.01], "largest_moment_muB": [0.0, 0.0, 0.32, 0.0, 0.0, 0.0, 0.0, 0.0, 0.0, 0.0, 0.0], "shortest_distance_across_the_plane_ang": ["Ru–Al 2.56", "Ru–Al 2.56", "Ru–Al 2.57", "Ru–Al 2.55", "Ru–Al 2.54", "Ru–Al 2.53", "Ru–Al 2.56", "Ru–Ru 2.60", "Ru–Ru 2.63", "Ru–Ru 2.59", "Ru–Ru 2.60"]}, "at_the_highest_point_r2SCAN": {"on_the_coarser_mesh_mJ_per_m2": 980, "nearest_inequivalent_atoms": [{"element": "Ru", "height_ang": -3.13, "neighbours_ang": "1 Al at 2.484, 1 Al at 2.534, 2 Al at 2.578, 1 Al at 2.628, 2 Al at 2.635, 1 Al at 2.642, 2 Ru at 2.983, 2 Ru at 3.043, 1 Ru at 3.049, 1 Ru at 3.055", "bader_charge_e": -2.23}, {"element": "Al", "height_ang": -3.12, "neighbours_ang": "1 Ru at 2.572, 1 Ru at 2.580, 1 Ru at 2.628, 4 Ru at 2.635, 1 Ru at 2.642, 1 Al at 2.901, 1 Al at 2.951, 1 Al at 2.998, 1 Al at 3.004, 2 Al at 3.043", "bader_charge_e": 2.06}, {"element": "Al", "height_ang": -1.14, "neighbours_ang": "1 Ru at 2.484, 2 Ru at 2.535, 1 Ru at 2.586, 2 Ru at 2.641, 1 Ru at 2.696, 1 Al at 2.841, 1 Al at 2.901, 1 Al at 2.951, 2 Al at 3.043", "bader_charge_e": 1.98}, {"element": "Ru", "height_ang": -0.97, "neighbours_ang": "1 Al at 2.536, 1 Al at 2.586, 1 Ru at 2.620, 2 Al at 2.636, 2 Al at 2.641, 1 Al at 2.696, 2 Ru at 3.043, 1 Ru at 3.049, 1 Ru at 3.055", "bader_charge_e": -1.8}, {"element": "Ru", "height_ang": 1.14, "neighbours_ang": "1 Al at 2.536, 1 Al at 2.586, 1 Ru at 2.620, 2 Al at 2.635, 2 Al at 2.641, 1 Al at 2.696, 2 Ru at 3.043, 1 Ru at 3.049, 1 Ru at 3.054", "bader_charge_e": -1.8}, {"element": "Al", "height_ang": 1.31, "neighbours_ang": "1 Ru at 2.484, 2 Ru at 2.535, 1 Ru at 2.586, 2 Ru at 2.641, 1 Ru at 2.696, 1 Al at 2.841, 1 Al at 2.901, 1 Al at 2.952, 2 Al at 3.043", "bader_charge_e": 1.98}], "cell_ang": [[3.043, 0.0, 0.0], [0.0, 4.303, 0.0], [-0.911, 1.247, 23.053]], "atoms_ang": ["Ru 0.004 2.148 0.962", "Al 1.525 4.300 0.956", "Ru 0.006 4.299 3.033", "Al 1.526 2.148 3.044", "Ru 0.004 2.148 5.125", "Al 1.527 4.300 5.110", "Ru 0.005 4.300 7.191", "Al 1.533 2.144 7.203", "Ru 0.011 2.144 9.355", "Al 1.485 4.329 9.186", "Ru 2.126 3.402 11.458", "Al 0.652 1.217 11.627", "Ru 2.132 1.247 13.622", "Al 0.604 3.403 13.610", "Ru 2.132 3.398 15.688", "Al 0.610 1.247 15.702", "Ru 2.131 1.247 17.779", "Al 0.610 3.398 17.769", "Ru 2.132 3.398 19.851", "Al 0.611 1.246 19.857", "Ru 2.134 1.245 21.933", "Al 0.613 3.397 21.933"]}}, "energy_at_the_straight_path's_end_mJ_per_m2": {"r2SCAN": 740, "PBEsol": 748, "RPBE": 709, "LDA": 791}, "perfect_crystal_r2SCAN": {"space_group": "Pm-3m (221)", "unstrained_cell_to_which_the_indices_refer": {"a_ang": 2.983, "b_ang": 2.983, "c_ang": 2.983, "alpha": 90.0, "beta": 90.0, "gamma": 90.0}, "bulk_modulus_at_fixed_shape_and_sites_GPa": 220, "stress_xx_yy_zz_GPa_tension_positive": [7.0, 8.4, 0.0], "atoms": [{"element": "Ru", "neighbours_ang": "4 Al at 2.577, 4 Al at 2.635, 4 Ru at 2.993, 2 Ru at 3.043", "bader_charge_e": -2.07}, {"element": "Al", "neighbours_ang": "4 Ru at 2.577, 4 Ru at 2.635, 4 Al at 2.993, 2 Al at 3.043", "bader_charge_e": 2.07}]}, "notes_on_the_results": {"doubts": ["r²SCAN gave atoms moments of up to 0.32 μB, though the host isn't a magnet. It tends to overstate metals' magnetism."]}, "run_times": ["r²SCAN relaxation of the perfect crystal, in the DFT code (2 atoms): 15 s on 8 vCPUs (AMD EPYC).", "a search of paths of slip on the learned potential PET-MAD (12 atoms): 19 s on 16 vCPUs (AMD EPYC).", "r²SCAN single points of the perfect crystal, in the DFT code (22 atoms): 175 s on 8 vCPUs (AMD EPYC).", "r²SCAN relaxations and single points along a slip, in the DFT code, 5 runs (22 atoms): 232 to 6,810 s each on 16 vCPUs (AMD EPYC 9755, Intel Xeon, Intel Xeon Platinum 8375C).", "PBEsol search for the perfect crystal's volume, in the DFT code (2 atoms): 6 s on 8 vCPUs (AMD EPYC).", "PBEsol single points on r²SCAN's structures, in the DFT code (22 atoms): 289 s on 16 vCPUs (Intel Xeon).", "RPBE search for the perfect crystal's volume, in the DFT code (2 atoms): 9 s on 8 vCPUs (AMD EPYC).", "RPBE single points on r²SCAN's structures, in the DFT code (22 atoms): 341 s on 16 vCPUs (AMD EPYC 9755).", "LDA search for the perfect crystal's volume, in the DFT code (2 atoms): 6 s on 8 vCPUs (AMD EPYC).", "LDA single points on r²SCAN's structures, in the DFT code (22 atoms): 291 s on 16 vCPUs (AMD EPYC 9755)."]}